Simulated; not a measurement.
{"formula": "Sc6Fe5Al7", "space_group": "P6_3/mcm", "property": "magnetic ground state among collinear orders", "method": {"name": "r²SCAN", "program": "dft", "known_error": "On metals of V to Ni other than oxides and halides in our tests, it told rightly whether a magnet has a net moment or is an antiferromagnet in 82 of 96, made strong magnets' net moments 14% too large on average, and gave moments to 13 of 22 that have no magnetic order. Its competing phases and elements may have used any of our builds. Put on one zero, their energies agreed within 0.13 meV per atom in nine of ten, but about one magnetic run in fifty ended in another state."}, "notes": ["The moments are spins alone, and a site's is that within a sphere whose radius is about 0.4 of its atom's shortest bond.", "A label such as Fe1 counts that element's sites, in the structure's order.", "Plain r²SCAN's moments in the antiferromagnetic metals that we tested were about right where the measured ones are large, but 1 to 2 μB too high where those are about 2 μB or less. Plain r²SCAN also gives moments, small or large, to many metals that have no magnetic order."], "caution": "Some of these results are doubtful; see the notes after them.", "structure": {"cell": {"a": 9.017, "c": 8.444}, "sites": [["Sc", "12k", 0.3315, 0, 0.0583], ["Fe", "4d", "1/3", "2/3", 0], ["Fe", "6g", 0.8454, 0, 0.25], ["Al", "2b", 0, 0, 0], ["Al", "12j", 0.1684, 0.6786, 0.25]], "relaxed_in": "r²SCAN", "starting_structure": "a guess, made by putting other elements into another crystal's structure, and relaxing or resizing it with learned potentials"}, "values": {"magnetic_order": "antiferromagnetic", "kind_of_order_is_decided_in_this_method": true, "net_moment_μB_per_formula_unit": 0.0, "site_moments_μB": {"Sc": [0.12, -0.12], "Fe1": [2.48, -2.48], "Fe2": [2.42, -2.42]}, "list_of_orders": [{"order": "the ground state's order (spins opposed in all of the Fe1–Fe1 pairs at 4.21 Å, all of the Fe2–Fe2 pairs at 4.44 Å and none of the Fe1–Fe1 pairs at 5.20 Å)", "energy_meV_per_magnetic_atom": -97}, {"order": "spins opposed in all of the Fe1–Fe1 pairs at 4.21 Å, all of the Fe2–Fe2 pairs at 4.44 Å and all of the Fe1–Fe1 pairs at 5.20 Å", "energy_meV_per_magnetic_atom": -95}, {"order": "spins opposed in half of the Fe1–Fe1 pairs at 4.21 Å, all of the Fe2–Fe2 pairs at 4.44 Å and half of the Fe1–Fe1 pairs at 5.20 Å", "energy_meV_per_magnetic_atom": -85}, {"order": "parallel spins", "energy_meV_per_magnetic_atom": 0}]}, "ground_state": {"method": "r²SCAN", "program": "dft", "energy_above_hull_meV_per_atom": 0}, "notes_on_the_results": {"notes": ["By their coarse meshes of k-points, the list's energies can be several meV off.", "Spins are parallel out to 2.41 Å, and opposed in all of the Fe1–Fe1 pairs at 4.22 Å and in all of the Fe2–Fe2 pairs at 4.45 Å. The spins form (001) layers 2.1 Å apart, two up and two down.", "This is the lowest state found from 58 collinear starts. The list's distances and energies, per Fe, are from rougher runs with fewer k-points, on the structure relaxed from parallel spins. With the two compared states relaxed and with the full k-points, this state lies 101 meV per Fe below parallel spins. The list leaves out further states, from −73 up.", "In its magnetic order, a distortion shifts atoms by up to 0.02 Å, which is averaged out in the structure that is given."]}}